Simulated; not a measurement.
{"property": "nucleation of a metal on a surface: a small cluster, flat against heaped", "metal": "Mo", "atoms": 4, "substrate": "Al(111)", "series": ["Mo clusters on Al(111), by the number of atoms", "Clusters of 4 atoms on Al(111), by the metal", "Clusters of 4 Mo atoms, by the substrate"], "slab": "The slab was cut from the bulk crystal, and its lowest 32 atoms are held. Its cell has 64 atoms.", "method": "Plane-wave PAW DFT, with a dipole correction, a 3×3 k-mesh and 0.15 eV of Gaussian smearing, from which the energies are extrapolated to none. r²SCAN+rVV10 (cutoff 450 eV) chose the structures. RPBE (420 eV) and PBEsol (420 eV) relaxed those again wherever they give a value, with no wider search. Each of these has its own lattice constant. In the DFT code each final energy had a search for lower electronic states with collinear spins, which doesn't try every magnetic order. There is no spin–orbit, zero-point or thermal term, and no vibrations were calculated. The free atom is in each method's lowest state, which needn't be the real atom's.", "search": "The learned potentials PET-MAD-S v1.6.0 and PET-OMat-S v1.0.0 (with D3) relaxed 216 random, grown and altered starts, and any that split or came within 4.3 Å of its periodic image was dropped. r²SCAN+rVV10 at 450 eV on a 2×2 k-mesh shifted off Γ began to relax 10 of their low structures, and went on with 5, of which 3 had the full settings. A potential also chose some of the relaxations' steps, but every structure here ends on DFT's own forces (at most 0.06 eV/Å, or 0.08 in the other relaxed methods).", "definitions": "A cluster is heaped if an atom sits on top of others, or stands over 1.2 Å above one and clearly further from the slab, so an upright one counts. Any other is called flat, and can be tilted, puckered or even three-dimensional. Either may be a saddle. One under which a bond of the slab has parted counts apart, as reacted. Reactions, alloying and defects weren't searched for. But for their difference, the energies are of the lower of flat and heaped, and a positive binding is a gain.", "known_errors": "This method missed our own marks against measurements. In r²SCAN+rVV10, dimers' binding on metals had a median error of 47% (0.09 eV; always guessing the measured median gives 34%), too strong in 6 of 14, with the right sign in 10 of 11 changes over 0.1 eV. Lone atoms' binding, nearly all on metals, had a median error of 26% (0.53 eV; always guessing the measured median gives 15%), too strong in 21 of 26, with the right sign in 48 of 62 changes over 0.1 eV. Whether the flat cluster of six is the lower gave the observed wetting in 50 of 59 pairs, and wrongly said 'wets' in 9 and 'does not wet' in 0, while guessing that metals alone are wetted gets 50. No nitride, silica or passivated face was among these. A search of twice the effort from another seed, on 25 random pairs of this sort, ended over 0.1 eV lower for 8 of 129 structures and as much higher for 1 (by at most 1.2 eV, or 11% of that one's binding against free atoms). It found 6 forms that the first hadn't, and missed 3. With a denser mesh (and a metal one layer thicker) or a wider sheet, the binding per atom of 12 clusters of four against free atoms moved by at most 0.09 eV (2%). Heaped less flat moved by at most 0.11 eV (10% of its mean size), but for one case whose new search missed the lowest heap, by 2.0 eV.", "doubts": ["Some of these results are doubtful; see the notes after them."], "energies_eV": {"binding per atom, against lone adatoms": {"r²SCAN+rVV10": 1.35, "RPBE": 1.31, "PBEsol": 1.51}, "binding of the last atom, against a lone adatom": {"r²SCAN+rVV10": 1.7, "RPBE": 1.58, "PBEsol": 1.82}, "energy per atom over the bulk metal": {"r²SCAN+rVV10": 2.05, "RPBE": 1.69, "PBEsol": 1.96}, "binding per atom, against free atoms": {"r²SCAN+rVV10": 3.94, "RPBE": 3.97, "PBEsol": 5.16}, "binding against two clusters, of 2 and 2 atoms": {"r²SCAN+rVV10": 1.91, "RPBE": 1.63, "PBEsol": 1.88}}, "agreement_on_the_sign": {"binding per atom, against lone adatoms": "all 3 methods agree"}, "forms_not_found": {"heaped": "Of the heaped structures that r²SCAN+rVV10 followed, 1 reacted with the surface."}, "reacted_over_the_lowest_intact_in_r²SCAN+rVV10_eV": -3.39, "structures_in_r²SCAN+rVV10": {"surface_cell_ang": [[11.28, 0.0], [5.64, 9.77]], "flat": {"shape": "planar", "raised_atoms": 0, "distances_between_neighbours_ang": [2.3, 2.4, 2.46, 2.5, 2.91], "each_atom's_nearest_in_the_slab_ang": ["Al 2.60, Al 2.66, Al 2.83", "Al 2.54, Al 2.67", "Al 2.54, Al 2.63, Al 2.77, Al 2.85", "Al 2.54, Al 2.72, Al 2.73"], "heights_over_the_clean_slab's_highest_atom_but_H_ang": [2.04, 1.98, 1.88, 1.93], "largest_move_of_a_slab_atom_but_H_ang": 0.65, "atoms'_Hirshfeld_moments_muB": [0.1, 0.4, 0.5, 0.3], "moment_of_the_cell_muB": 1.5, "work_function_eV": 3.95, "binding_within_the_cluster_lifted_off_and_frozen_eV": 7.08, "binding_of_that_frozen_cluster_to_the_slab_eV": 8.67, "distance_to_its_periodic_image_ang": 7.7, "atoms_from_its_middle_ang": ["Mo -1.82 -0.57 0.09", "Mo 0.32 -1.41 0.02", "Mo 1.86 0.56 -0.08", "Mo -0.37 1.42 -0.03"], "nearest_slab_atoms_ang": ["Al -0.92 -1.62 -2.19", "Al 0.62 0.78 -2.28", "Al -2.21 0.97 -1.98", "Al 3.59 0.90 -2.03", "Al 2.17 -1.50 -1.90", "Al -0.80 3.36 -1.90", "Al -3.61 -1.58 -1.85", "Al 1.95 3.10 -1.35", "Al 0.63 -3.87 -1.70"]}, "reacted": {"shape": "three-dimensional", "distances_between_neighbours_ang": [2.36, 2.38, 2.44, 3.01, 3.02, 3.22], "each_atom's_nearest_in_the_slab_ang": ["Al 2.67, Al 2.72, Al 2.73, Al 2.74, Al 2.75, Al 2.76", "Al 2.66, Al 2.69, Al 2.72, Al 2.73, Al 2.73, Al 2.75", "Al 2.60, Al 2.63, Al 2.69, Al 2.87", "Al 2.61, Al 2.73"], "heights_over_the_clean_slab's_highest_atom_but_H_ang": [-0.12, -0.24, 1.84, 1.84], "slab_bonds_parted": {"Al–Al": 31}, "largest_move_of_a_slab_atom_but_H_ang": 4.4, "atoms'_Hirshfeld_moments_muB": [0.0, 0.0, 0.0, 0.0], "moment_of_the_cell_muB": 0.0, "work_function_eV": 3.97, "distance_to_its_periodic_image_ang": 8.3, "atoms_from_its_middle_ang": ["Mo 1.58 -0.09 -0.95", "Mo -1.41 0.16 -1.07", "Mo -0.82 -0.96 1.01", "Mo 0.65 0.88 1.01"], "nearest_slab_atoms_ang": ["Al 1.67 -1.63 1.33", "Al -0.03 2.51 -0.90", "Al 0.10 -2.31 -1.04", "Al -2.84 0.90 -3.19", "Al 0.10 0.87 -3.17", "Al -0.32 -3.60 1.23", "Al -4.12 0.05 -0.79", "Al 2.89 0.89 -3.13", "Al -1.43 -1.57 -3.18", "Al 2.77 2.36 -0.65", "Al 1.54 -1.64 -3.21", "Al 4.32 0.01 -0.83", "Al -2.84 2.50 -0.77", "Al 3.05 -2.44 -0.76", "Al -2.68 -2.35 -0.67"]}}, "lone_adatom": {"binding_against_the_free_atom_eV": {"r²SCAN+rVV10": 2.59, "RPBE": 2.66, "PBEsol": 3.65}, "in_r²SCAN+rVV10": {"each_atom's_nearest_in_the_slab_ang": ["Al 2.50, Al 2.50, Al 2.71, Al 2.81"], "heights_over_the_clean_slab's_highest_atom_but_H_ang": [1.76], "largest_move_of_a_slab_atom_but_H_ang": 0.34, "atoms'_Hirshfeld_moments_muB": [2.8], "moment_of_the_cell_muB": 2.9, "work_function_eV": 3.83}}, "free_atom's_unpaired_electrons": {"r²SCAN+rVV10": 6.0, "RPBE": 6.0, "PBEsol": 6.0}, "bulk_metal_cohesive_energy_eV": {"r²SCAN+rVV10": 5.99, "RPBE": 5.65, "PBEsol": 7.12}, "clean_slab_in_r²SCAN+rVV10": {"work_function_eV": 4.14}, "other_runs": "Those of the lone adatom, the clean slab and the other references are in this pair's record of two atoms, and each smaller cluster's in its own.", "notes_on_the_results": {"doubts": ["With 2, 3 and 4 Mo a reacted structure lies lower in r²SCAN+rVV10, so the intact ones that the energies use are only metastable."]}, "run_times": ["search for a cluster's structures on the learned potential PET-MAD-S v1.6.0 (68 atoms): 457 s on 8 vCPUs (AMD EPYC).", "search for a cluster's structures on the learned potential PET-OMat-S v1.0.0 (68 atoms): 421 s on 8 vCPUs (AMD EPYC).", "r²SCAN+rVV10 points of a first look at a cluster (first steps chosen on PET-MAD-S v1.6.0, corrected to them), in the DFT code, 6 runs (68 atoms): 130 to 252 s each on 8 vCPUs (AMD EPYC, Intel Xeon).", "r²SCAN+rVV10 points of a first look at a cluster (first steps chosen on PET-OMat-S v1.0.0, corrected to them), in the DFT code, 4 runs (68 atoms): 149 to 392 s each on 8 vCPUs (Intel Xeon).", "r²SCAN+rVV10 points that relax a cluster (first steps chosen on PET-MAD-S v1.6.0, corrected to them), in the DFT code (68 atoms): 533 s on 8 vCPUs (Intel Xeon).", "r²SCAN+rVV10 points that relax a cluster, with the search for lower states (first steps chosen on PET-MAD-S v1.6.0, corrected to them), in the DFT code (68 atoms): 772 s on 16 vCPUs (AMD EPYC).", "r²SCAN+rVV10 points that relax a cluster, with the search for lower states (first steps chosen on PET-OMat-S v1.0.0, corrected to them), in the DFT code, 2 runs (68 atoms): 489 to 958 s each on 16 vCPUs (Intel Xeon).", "RPBE points that relax a cluster, with the search for lower states (first steps chosen on PET-OMat-S v1.0.0, corrected to them), in the DFT code (68 atoms): 159 s on 16 vCPUs (AMD EPYC).", "PBEsol points that relax a cluster, with the search for lower states (first steps chosen on PET-OMat-S v1.0.0, corrected to them), in the DFT code (68 atoms): 386 s on 16 vCPUs (Intel Xeon).", "r²SCAN+rVV10 single points of a cluster lifted off its slab, with the search for lower states, in the DFT code (4 atoms): 765 s on 8 vCPUs (Intel Xeon)."]}